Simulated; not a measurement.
{"series": "Selective deposition: AlMe₂(OiPr) [isopropoxodimethylaluminium] on a layer of aniline on each surface", "what_changes": "the surface", "about": "These values are gathered from the members' own records, and the series may have further members that aren't given here. A pair of members is compared in the methods that have both. The methods disagree on it if two put it in opposite orders, each by more than any stated margin, and it's otherwise too close to tell if one is within that margin. Signs are counted likewise. A percentage is null where the mean size is within the margin. Agreement between methods doesn't show that they're right.", "quantities": [{"quantity": "the whole precursor's adsorption energy on the full layer, in eV", "methods_and_checks": ["Plane-wave PAW DFT on slabs in the DFT code. Learned potentials proposed the structures, r²SCAN+rVV10 converged them, and any other method is a single point on those. Energies have no zero-point terms. Each member has the fastest of its searched reactions, by transition-state theory at 250 °C and 10 Pa, so the sort can change along the series. A product can fall back until its by-product leaves, or until a further step uses it up, which is assumed to take a second. An H atom that splits off an arriving molecule on a metal is assumed not to return. The layer is one packing in a small periodic cell, on an ideal slab, and a missing molecule repeats in every cell. A real layer has a range of gaps, and boundaries and dirt, and can spread aside to make room. A co-reactant can also change it, as by hydrolysing a silane's remaining ligands. So these numbers don't say whether a real film grows. No barrier in a layer has been checked against a measurement. Forty cases on layers were searched again, from another seed and with twice the effort. In r²SCAN+rVV10, 76 bound states moved by 0.06 eV on average (5% of the binding), and three were lower by 0.2 to 0.9 eV. 126 reactions' tops moved by 0.15 eV (13% of their mean distance from the gas's level): 12 were lower by 0.2 to 1.3 eV, and 14 higher by 0.2 to 1.0. So the fastest rate at 250 °C moved over a hundredfold on 17 of 75 faces. Both searches share their potentials and their rules for sites, and can miss the same path. These are calculated steps on ideal slabs, and no forecast of whether or where a film grows, even where the methods agree. A rule that we built on such steps called 22 of 50 published cases of selective deposition rightly (44%), where always saying “no selectivity” gets 25."], "members": [{"member": "amorphous Al₂O₃ with 7.2 OH per nm²", "r²SCAN+rVV10": -0.53, "rev-vdW-DF2": -0.46, "optB88-vdW": -0.69, "HSE06-D3(BJ)": -0.56, "ωB97M-V": -0.61}, {"member": "bare Cu(111)", "r²SCAN+rVV10": -0.49, "rev-vdW-DF2": -0.43, "optB88-vdW": -0.65}, {"member": "bare Ru(0001)", "r²SCAN+rVV10": -2.05, "rev-vdW-DF2": -1.65, "optB88-vdW": -1.85}, {"member": "bare W(110)", "r²SCAN+rVV10": -1.36, "rev-vdW-DF2": -1.06, "optB88-vdW": -1.31}], "agreement": {"margin": 0.1, "all methods": {"on_each_member's_sign": {"agree": 4, "disagree": 0}, "on_each_pair's_order": {"agree": 5, "disagree": 0, "too_close_to_tell": 1}}, "rev-vdW-DF2 against r²SCAN+rVV10": {"on_each_member's_sign": {"agree": 4, "disagree": 0}, "on_each_pair's_order": {"agree": 5, "disagree": 0, "too_close_to_tell": 1}, "mean_difference": 0.207, "mean_absolute_difference_as_percent_of_the_mean_size": 18.7, "mean_absolute_difference_in_changes_between_members_as_percent_of_their_mean_size": 22.7}, "optB88-vdW against r²SCAN+rVV10": {"on_each_member's_sign": {"agree": 4, "disagree": 0}, "on_each_pair's_order": {"agree": 5, "disagree": 0, "too_close_to_tell": 1}, "mean_difference": -0.0175, "mean_absolute_difference_as_percent_of_the_mean_size": 12.9, "mean_absolute_difference_in_changes_between_members_as_percent_of_their_mean_size": 23.4}}}, {"quantity": "the energy of the fastest reaction's top on the full layer, from the reactants, in eV", "methods_and_checks": ["Plane-wave PAW DFT on slabs in the DFT code. Learned potentials proposed the structures, r²SCAN+rVV10 converged them, and any other method is a single point on those. Energies have no zero-point terms. Each member has the fastest of its searched reactions, by transition-state theory at 250 °C and 10 Pa, so the sort can change along the series. A product can fall back until its by-product leaves, or until a further step uses it up, which is assumed to take a second. An H atom that splits off an arriving molecule on a metal is assumed not to return. The layer is one packing in a small periodic cell, on an ideal slab, and a missing molecule repeats in every cell. A real layer has a range of gaps, and boundaries and dirt, and can spread aside to make room. A co-reactant can also change it, as by hydrolysing a silane's remaining ligands. So these numbers don't say whether a real film grows. No barrier in a layer has been checked against a measurement. Forty cases on layers were searched again, from another seed and with twice the effort. In r²SCAN+rVV10, 76 bound states moved by 0.06 eV on average (5% of the binding), and three were lower by 0.2 to 0.9 eV. 126 reactions' tops moved by 0.15 eV (13% of their mean distance from the gas's level): 12 were lower by 0.2 to 1.3 eV, and 14 higher by 0.2 to 1.0. So the fastest rate at 250 °C moved over a hundredfold on 17 of 75 faces. Both searches share their potentials and their rules for sites, and can miss the same path. These are calculated steps on ideal slabs, and no forecast of whether or where a film grows, even where the methods agree. A rule that we built on such steps called 22 of 50 published cases of selective deposition rightly (44%), where always saying “no selectivity” gets 25."], "members": [{"member": "amorphous Al₂O₃ with 7.2 OH per nm²", "note": "O–H* + AlMe₂(OiPr) → O–AlMe(OiPr)* + CH₄. Somewhere on its path other bonds changed too, or an inhibitor was pushed up.", "r²SCAN+rVV10": 0.66, "rev-vdW-DF2": 0.98, "optB88-vdW": 0.7, "HSE06-D3(BJ)": 0.74, "ωB97M-V": 0.53}, {"member": "bare Ru(0001)", "note": "AlMe₂(OiPr) → AlMe(OiPr)* + Me*.", "r²SCAN+rVV10": -1.46, "rev-vdW-DF2": -1.02, "optB88-vdW": -1.07}, {"member": "bare W(110)", "note": "[C₆H₅N]H* + AlMe₂(OiPr) → [C₆H₅N]AlMe(OiPr)* + CH₄, where the inhibitor's group is in square brackets.", "r²SCAN+rVV10": -0.07, "rev-vdW-DF2": 0.17, "optB88-vdW": 0.0}], "agreement": {"margin": 0.1, "all methods": {"on_each_member's_sign": {"agree": 2, "disagree": 0, "too_close_to_tell": 1}, "on_each_pair's_order": {"agree": 3, "disagree": 0}}, "rev-vdW-DF2 against r²SCAN+rVV10": {"on_each_member's_sign": {"agree": 2, "disagree": 0, "too_close_to_tell": 1}, "on_each_pair's_order": {"agree": 3, "disagree": 0}, "mean_difference": 0.333, "mean_absolute_difference_as_percent_of_the_mean_size": 45.7, "mean_absolute_difference_in_changes_between_members_as_percent_of_their_mean_size": 9.4}, "optB88-vdW against r²SCAN+rVV10": {"on_each_member's_sign": {"agree": 2, "disagree": 0, "too_close_to_tell": 1}, "on_each_pair's_order": {"agree": 3, "disagree": 0}, "mean_difference": 0.167, "mean_absolute_difference_as_percent_of_the_mean_size": 22.8, "mean_absolute_difference_in_changes_between_members_as_percent_of_their_mean_size": 16.5}}}, {"quantity": "the whole precursor's adsorption energy on the layer with one molecule missing, in eV", "methods_and_checks": ["Plane-wave PAW DFT on slabs in the DFT code. Learned potentials proposed the structures, r²SCAN+rVV10 converged them, and any other method is a single point on those. Energies have no zero-point terms. Each member has the fastest of its searched reactions, by transition-state theory at 250 °C and 10 Pa, so the sort can change along the series. A product can fall back until its by-product leaves, or until a further step uses it up, which is assumed to take a second. An H atom that splits off an arriving molecule on a metal is assumed not to return. The layer is one packing in a small periodic cell, on an ideal slab, and a missing molecule repeats in every cell. A real layer has a range of gaps, and boundaries and dirt, and can spread aside to make room. A co-reactant can also change it, as by hydrolysing a silane's remaining ligands. So these numbers don't say whether a real film grows. No barrier in a layer has been checked against a measurement. Forty cases on layers were searched again, from another seed and with twice the effort. In r²SCAN+rVV10, 76 bound states moved by 0.06 eV on average (5% of the binding), and three were lower by 0.2 to 0.9 eV. 126 reactions' tops moved by 0.15 eV (13% of their mean distance from the gas's level): 12 were lower by 0.2 to 1.3 eV, and 14 higher by 0.2 to 1.0. So the fastest rate at 250 °C moved over a hundredfold on 17 of 75 faces. Both searches share their potentials and their rules for sites, and can miss the same path. These are calculated steps on ideal slabs, and no forecast of whether or where a film grows, even where the methods agree. A rule that we built on such steps called 22 of 50 published cases of selective deposition rightly (44%), where always saying “no selectivity” gets 25."], "members": [{"member": "amorphous Al₂O₃ with 7.2 OH per nm²", "r²SCAN+rVV10": -1.04, "rev-vdW-DF2": -0.82, "optB88-vdW": -1.13, "HSE06-D3(BJ)": -1.06, "ωB97M-V": -1.18}, {"member": "bare Cu(111)", "r²SCAN+rVV10": -0.6, "rev-vdW-DF2": -0.51, "optB88-vdW": -0.75}, {"member": "bare Ru(0001)", "r²SCAN+rVV10": -2.49, "rev-vdW-DF2": -2.04, "optB88-vdW": -2.08}, {"member": "bare W(110)", "r²SCAN+rVV10": -2.18, "rev-vdW-DF2": -1.78, "optB88-vdW": -1.87}], "agreement": {"margin": 0.1, "all methods": {"on_each_member's_sign": {"agree": 4, "disagree": 0}, "on_each_pair's_order": {"agree": 6, "disagree": 0}}, "rev-vdW-DF2 against r²SCAN+rVV10": {"on_each_member's_sign": {"agree": 4, "disagree": 0}, "on_each_pair's_order": {"agree": 6, "disagree": 0}, "mean_difference": 0.29, "mean_absolute_difference_as_percent_of_the_mean_size": 18.4, "mean_absolute_difference_in_changes_between_members_as_percent_of_their_mean_size": 18.5}, "optB88-vdW against r²SCAN+rVV10": {"on_each_member's_sign": {"agree": 4, "disagree": 0}, "on_each_pair's_order": {"agree": 6, "disagree": 0}, "mean_difference": 0.12, "mean_absolute_difference_as_percent_of_the_mean_size": 15.2, "mean_absolute_difference_in_changes_between_members_as_percent_of_their_mean_size": 30.5}}}, {"quantity": "the energy of the fastest reaction's top on the layer with one molecule missing, from the reactants, in eV", "methods_and_checks": ["Plane-wave PAW DFT on slabs in the DFT code. Learned potentials proposed the structures, r²SCAN+rVV10 converged them, and any other method is a single point on those. Energies have no zero-point terms. Each member has the fastest of its searched reactions, by transition-state theory at 250 °C and 10 Pa, so the sort can change along the series. A product can fall back until its by-product leaves, or until a further step uses it up, which is assumed to take a second. An H atom that splits off an arriving molecule on a metal is assumed not to return. The layer is one packing in a small periodic cell, on an ideal slab, and a missing molecule repeats in every cell. A real layer has a range of gaps, and boundaries and dirt, and can spread aside to make room. A co-reactant can also change it, as by hydrolysing a silane's remaining ligands. So these numbers don't say whether a real film grows. No barrier in a layer has been checked against a measurement. Forty cases on layers were searched again, from another seed and with twice the effort. In r²SCAN+rVV10, 76 bound states moved by 0.06 eV on average (5% of the binding), and three were lower by 0.2 to 0.9 eV. 126 reactions' tops moved by 0.15 eV (13% of their mean distance from the gas's level): 12 were lower by 0.2 to 1.3 eV, and 14 higher by 0.2 to 1.0. So the fastest rate at 250 °C moved over a hundredfold on 17 of 75 faces. Both searches share their potentials and their rules for sites, and can miss the same path. These are calculated steps on ideal slabs, and no forecast of whether or where a film grows, even where the methods agree. A rule that we built on such steps called 22 of 50 published cases of selective deposition rightly (44%), where always saying “no selectivity” gets 25."], "members": [{"member": "amorphous Al₂O₃ with 7.2 OH per nm²", "note": "O–H* + AlMe₂(OiPr) → O–AlMe(OiPr)* + CH₄. Somewhere on its path other bonds changed too, or an inhibitor was pushed up.", "r²SCAN+rVV10": -0.45, "rev-vdW-DF2": -0.21, "optB88-vdW": -0.43, "HSE06-D3(BJ)": -0.4, "ωB97M-V": -0.56}, {"member": "bare Cu(111)", "note": "[C₆H₆N]* + AlMe₂(OiPr) → Me* + [C₆H₆N]AlMe(OiPr), where the inhibitor's group is in square brackets.", "r²SCAN+rVV10": 0.61, "rev-vdW-DF2": 0.82, "optB88-vdW": 0.53}, {"member": "bare Ru(0001)", "note": "AlMe₂(OiPr) → its products* (Al–C parted). It's taken to have no barrier, which DFT didn't test."}, {"member": "bare W(110)", "note": "AlMe₂(OiPr) → AlC₄H₁₀O* + CH₃*.", "r²SCAN+rVV10": -2.09, "rev-vdW-DF2": -1.72, "optB88-vdW": -1.77}], "agreement": {"margin": 0.1, "all methods": {"on_each_member's_sign": {"agree": 3, "disagree": 0}, "on_each_pair's_order": {"agree": 3, "disagree": 0}}, "rev-vdW-DF2 against r²SCAN+rVV10": {"on_each_member's_sign": {"agree": 3, "disagree": 0}, "on_each_pair's_order": {"agree": 3, "disagree": 0}, "mean_difference": 0.273, "mean_absolute_difference_as_percent_of_the_mean_size": 26.0, "mean_absolute_difference_in_changes_between_members_as_percent_of_their_mean_size": 5.9}, "optB88-vdW against r²SCAN+rVV10": {"on_each_member's_sign": {"agree": 3, "disagree": 0}, "on_each_pair's_order": {"agree": 3, "disagree": 0}, "mean_difference": 0.0867, "mean_absolute_difference_as_percent_of_the_mean_size": 13.3, "mean_absolute_difference_in_changes_between_members_as_percent_of_their_mean_size": 14.8}}}]}